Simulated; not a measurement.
{"material": "Pm-3m Cu₃Au(100) on Cmce Ba₂PdF₆(100)", "family": "metals on semiconductors and insulators", "design": {"substrate": "Ba2PdF6", "film": "Cu3Au", "fit": 1}, "method": "One abrupt interface between two stoichiometric slabs in vacuum, at 0 K, with the film strained to the substrate. Indices are on the axes of each space group's standard setting. Each crystal was relaxed beforehand in r²SCAN+rVV10 in VASP. The learned potential PET-MAD ranked its faces and endings, and with D3 chose the arrangement, and but for magnetic metals and some other magnets set the film's thinning and inner displacements and each slab's far face, which DFT holds as they are. r²SCAN+rVV10 in our DFT code (PAW, 480 eV, dipole correction) relaxed up to 6 Å on each side of the interface, and the same atoms of each slab alone, for up to three pairs of endings. The values are those of the pair with the highest work of separation less the cost of its two cuts, which is the potential's. That pair's bare substrate is then looked up in a table, made once beforehand, of the slabs that this library's calculations relaxed for the same cut of that face. The lowest in the same cell and on the same k-mesh is taken, unless one on another mesh, or in a smaller cell that tiles this one, is clearly lower. Any with more paired anions is passed over. The table's slab is run as it stands, in this cell and on this k-mesh, and here it's 0.14 J/m² lower than the search's own. So the work of separation, the substrate's bare levels and the dipole are that slab's. The bare film is the search's own, and may not be its lowest. The field that carries the joined cell's band edges to the interface is still fitted with the search's own slab. Band edges are those of the unstrained bulk crystals in HSE06, plus any spin–orbit shift, lined up by the atoms' potentials in each slab's middle, and followed to the interface along any field there. The spin–orbit shifts of Ba₂PdF₆ are from r²SCAN in VASP.", "check_against_measurements": {"summary": "The barriers were compared with published measurements on 249 pairs, whatever face was measured and with a pair's two barriers related by its measured gap, and were 0.45 eV off for electrons and 0.53 for holes (root mean square), with the largest misses on wide gaps. Their differences between two substrates under one metal beat predicting none, though for electrons only narrowly without the gaps of over 5 eV, but those between two metals on one substrate didn't: they were 0.44 eV off against 0.38, though 70% of those measured at 0.2 eV or more had the right sign. The works were compared with those of 62 pairs, mostly from liquid drops on ceramics or glass and then raised by 28% (the median by which the solid metals' calculated surface energies exceed their liquids' measured surface tensions), and were 0.76 J/m² too high on average, most of all on nitrides, SiC and diamond, and their differences were worse than predicting none (1.04 against 0.54 J/m²). The dipole is unchecked. Where two metals' barriers were calculated to differ by 0.65 eV or more, the measured difference was typically a third of that, so a ranking of metals is the calculation's, and may not hold in real contacts. The 25 electron barriers that were calculated at 0.6 eV or less, with 1.5 eV or more for holes, were 0.5 eV too low on average. About a fifth of the library was added after this comparison: most of its magnets, ordered alloys and semimetals, every crystal of over 24 atoms, and those with Pr, Nd or a noble gas. Eleven electron barriers with those metals, seven of them Cr's, were then 0.77 eV off, or 0.43 without Cr on BN, which was 2.2 eV too low. Three more were stopped unfinished.", "properties": {"electron barrier": {"bar": "missed, with an error in a change of substrate of 0.63 eV, against a bar of 0.40 and 1.31 for predicting no change", "least_change_taken_as_resolved": "0.65 eV"}, "hole barrier": {"bar": "missed, with an error in a change of substrate of 0.80 eV, against a bar of 0.40 and 1.71 for predicting no change", "least_change_taken_as_resolved": "0.8 eV"}}, "failed": {"a barrier's change between two metals on one substrate": "an error of 0.44 eV, against a bar of 0.40 and 0.38 for predicting no change", "work of separation": "an error in a change of 1.04 J/m², against a bar of 0.45 and 0.54 for predicting no change"}}, "known_limit": "Against measurements of liquid metals on crystals with a gap, this method's works of separation did worse than predicting no change. They are those of ideal, clean faces, and can be many times the measured ones, above all on diamond, SiC and nitrides. Our DFT code often warns that a k-mesh, which is shifted off Γ, lacks the crystal's symmetry. For 107 bulk crystals with that warning, the HSE06 gaps were within 0.1 eV of VASP's. Its effect on the slabs is untested.", "warnings": ["Nothing tests how far the two crystals would react in time, or whether this interface could be grown. Other faces, endings or oxygen contents can give very different values."], "caution": "Some of these results are doubtful; see the notes after them.", "substrate": {"formula": "Ba2PdF6", "space_group": "Cmce", "lattice_lengths_A": [17.05, 6.141, 6.14], "face": "(100)", "cells_in_the_ending": 1, "outer_planes_before_relaxing": "F₂, Ba₂ at 1.5 Å, F₄ at 2.9 Å (the cut goes through a plane of F₄, and leaves it partly filled, with F₂)", "on_the_relaxed_bare_face": "each element's outermost atom lies at a depth of 0.0 Å for F, 1.0 Å for Ba and 3.5 Å for Pd", "hse06_gap_eV": 4.02, "r2scan_rvv10_gap_without_spin_orbit_coupling_eV": 2.19, "spin_orbit_coupling_included": true, "bare_ionisation_energy_eV": null, "bare_electron_affinity_eV": null}, "film": {"formula": "Cu3Au", "space_group": "Pm-3m", "lattice_lengths_A": [3.726, 3.726, 3.726], "face": "(100)", "cells_in_the_ending": 1, "outer_planes_before_relaxing": "Cu₂, CuAu at 1.9 Å", "on_the_relaxed_bare_face": "each element's outermost atom lies at a depth of 0.0 Å for Cu and 1.7 Å for Au", "note": "The lattice lengths are the unstrained crystal's, and the bare levels the strained film's.", "bare_work_function_eV": 4.43}, "fit": "5 cells of Cu₃Au(100) on 2 of Ba₂PdF₆(100), with [02-1] along [01-1], in 75.4 Å² and 188 atoms; the film is strained by +4.2% and +4.2% in the plane and −6.1% along its normal", "values": {"electron_barrier_eV": 1.05, "hole_barrier_eV": 2.98, "work_of_separation_J_per_m2": 0.62, "shortest_distance_across_A": 1.97, "interface_dipole_eV": null}, "standard_errors": {}, "definitions": {"electron_barrier_eV": "The substrate's conduction edge less the Fermi level.", "hole_barrier_eV": "The Fermi level less the substrate's valence edge.", "work_of_separation_J_per_m2": "The energy to part the interface into two relaxed slabs, with the film still strained.", "shortest_distance_across_A": "The shortest distance between an atom of the substrate and one of the film.", "interface_dipole_eV": "How far joining raises the film's levels against the substrate's, from where a common vacuum level puts them."}, "search": ["the learned potential PET-MAD, with D3's dispersion, relaxed 32 placings of 2 pairs of endings, and has a work of separation of 1.01 J/m² for this one, against its own bare slabs", "Ba₂PdF₆ ends, before relaxing and in one cell of its face, in F₂, Ba₂ at 1.5 Å, F₄ at 2.9 Å (the cut goes through a plane of F₄, and leaves it partly filled, with F₂)", "Cu₃Au ends, before relaxing and in one cell of its face, in Cu₂, CuAu at 1.9 Å"], "other_endings": ["with Cu₃Au ending in CuAu, Cu₂ at 1.9 Å, the search's own cells rank 0.08 J/m² behind in the same DFT, and that pair was taken no further"], "bonding": "shortest distance across 1.97 Å (Cu–F, the film's atom first); contacts within 1.17 times their covalent radii and 0.7 Å of both atoms' shortest: Cu–F 5.3 per nm² at 1.97–2.11 Å, Cu–Ba 5.3 per nm² at 3.70–3.93 Å", "structure": {"cell_A": [[6.14, 6.141, 0.0], [-6.14, 6.141, 0.0], [0.0, 0.0, 53.76]], "symbols": "F F Ba Ba F F F F Pd Pd F F F F Ba Ba F F F F Ba Ba F F F F Pd Pd F F F F Ba Ba F F F F Ba Ba F F F F Pd Pd F F F F Ba Ba F F F F Ba Ba F F F F Pd Pd F F F F Ba Ba F F F F Ba Ba F F F F Pd Pd F F F F Ba Ba F F F F Ba Ba F F F F Pd Pd F F F F Ba Ba F F Cu Au Cu Cu Cu Au Cu Cu Cu Au Cu Cu Cu Au Cu Cu Cu Au Cu Cu Cu Au Cu Cu Cu Au Cu Cu Cu Au Cu Cu Cu Au Cu Cu Cu Au Cu Cu Cu Au Cu Cu Cu Au Cu Cu Cu Au Cu Cu Cu Au Cu Cu Cu Au Cu Cu Cu Au Cu Cu Cu Au Cu Cu Cu Au Cu Cu Cu Au Cu Cu Cu Au Cu Cu", "substrate_atoms": 108, "positions_from_the_learned_potential_A": [[-1.48, 10.79, 7.37], [-4.65, 7.63, 7.37], [-3.07, 6.14, 8.59], [0.01, 3.07, 8.59], [-2.07, 10.2, 10.0], [-1.0, 7.14, 9.94], [-4.05, 8.22, 9.99], [1.0, 5.14, 9.93], [-3.07, 9.21, 11.38], [-6.14, 6.14, 11.35], [2.08, 2.09, 12.76], [0.99, 5.16, 12.76], [-2.08, 10.19, 12.76], [-0.99, 7.12, 12.76], [-3.07, 6.14, 14.09], [0.0, 3.07, 14.09], [-1.53, 7.71, 15.62], [-4.6, 7.64, 15.62], [1.53, 4.57, 15.62], [4.6, 4.64, 15.62], [-3.07, 9.21, 17.15], [0.0, 0.0, 17.15], [-2.08, 7.12, 18.48], [-0.99, 10.19, 18.48], [2.08, 5.16, 18.48], [0.99, 2.09, 18.48], [-3.07, 6.14, 19.88], [0.0, 3.07, 19.88], [2.08, 5.16, 21.29], [0.99, 2.09, 21.29], [-2.08, 7.12, 21.29], [-0.99, 10.19, 21.29], [-3.07, 9.21, 22.62], [0.0, 0.0, 22.62], [4.6, 4.64, 24.14], [1.53, 4.57, 24.14], [-4.6, 7.64, 24.14], [-1.53, 7.71, 24.14], [-3.07, 6.14, 25.67], [0.0, 3.07, 25.67], [-2.06, 10.21, 27.07], [-0.99, 7.13, 27.08], [2.09, 2.1, 27.03], [0.99, 5.15, 27.08], [-3.06, 9.2, 28.44], [-6.13, 6.15, 28.47], [2.08, 2.09, 29.87], [1.02, 5.14, 29.88], [-2.09, 10.14, 29.91], [-0.98, 7.19, 29.88], [3.1, 6.14, 31.0], [0.02, 3.09, 31.08], [-4.76, 7.41, 32.6], [5.21, 5.25, 32.19], [-1.48, 4.65, 7.37], [1.49, 7.63, 7.37], [3.07, 6.14, 8.59], [0.01, 9.21, 8.59], [-2.07, 4.06, 10.0], [5.14, 7.14, 9.94], [2.09, 8.22, 9.99], [-5.14, 5.14, 9.93], [-3.07, 3.07, 11.38], [0.0, 6.14, 11.35], [2.08, 8.23, 12.76], [-5.15, 5.16, 12.76], [-2.08, 4.05, 12.76], [5.15, 7.12, 12.76], [3.07, 6.14, 14.09], [-0.0, 9.21, 14.09], [-1.53, 1.57, 15.62], [1.53, 7.64, 15.62], [1.53, 10.71, 15.62], [-1.53, 4.64, 15.62], [3.07, 9.21, 17.15], [-0.0, 6.14, 17.15], [4.06, 7.12, 18.48], [-0.99, 4.05, 18.48], [-4.06, 5.16, 18.48], [0.99, 8.23, 18.48], [3.07, 6.14, 19.88], [-0.0, 9.21, 19.88], [-4.06, 5.16, 21.29], [0.99, 8.23, 21.29], [4.06, 7.12, 21.29], [-0.99, 4.05, 21.29], [3.07, 9.21, 22.62], [-0.0, 6.14, 22.62], [-1.53, 4.64, 24.14], [1.53, 10.71, 24.14], [1.53, 7.64, 24.14], [-1.53, 1.57, 24.14], [3.07, 6.14, 25.67], [-0.0, 9.21, 25.67], [-2.08, 4.06, 27.06], [-0.99, 0.99, 27.08], [2.08, 8.23, 27.05], [0.99, 11.29, 27.08], [3.07, 9.21, 28.44], [0.01, 6.15, 28.47], [2.1, 8.24, 29.89], [-5.12, 5.14, 29.88], [-2.09, 4.01, 29.89], [-0.98, 1.04, 29.88], [-3.04, 6.14, 31.0], [0.03, 9.23, 31.09], [1.36, 7.36, 32.62], [-0.94, 5.24, 32.19], [2.06, 2.37, 46.24], [-1.63, 7.29, 46.39], [-2.24, 9.13, 44.64], [-3.47, 6.67, 44.64], [2.06, 2.37, 42.9], [-1.63, 7.29, 42.88], [-2.24, 9.13, 41.16], [-3.47, 6.68, 41.16], [2.06, 2.38, 39.41], [-1.63, 7.29, 39.41], [-2.24, 9.12, 37.65], [-3.47, 6.68, 37.65], [2.06, 2.37, 35.97], [-1.6, 7.25, 35.88], [-2.25, 9.11, 34.26], [-3.5, 6.69, 34.25], [0.83, 6.06, 46.24], [3.28, 4.83, 46.39], [2.68, 6.68, 44.64], [1.44, 4.21, 44.64], [0.83, 6.06, 42.9], [3.28, 4.83, 42.88], [2.67, 6.68, 41.16], [1.44, 4.22, 41.16], [0.83, 6.06, 39.41], [3.28, 4.83, 39.41], [2.67, 6.67, 37.68], [1.45, 4.22, 37.67], [0.81, 6.05, 35.93], [3.32, 4.87, 35.92], [2.62, 6.67, 34.24], [1.51, 4.19, 34.29], [4.52, 7.29, 46.24], [-5.31, 6.06, 46.39], [0.22, 1.76, 44.64], [5.13, 5.44, 44.64], [4.51, 7.29, 42.9], [-5.31, 6.06, 42.88], [0.21, 1.76, 41.16], [5.13, 5.45, 41.16], [4.51, 7.29, 39.41], [-5.31, 6.06, 39.41], [0.2, 1.77, 37.67], [5.13, 5.44, 37.68], [4.52, 7.28, 35.86], [-5.36, 6.06, 35.92], [0.19, 1.82, 34.2], [5.12, 5.37, 34.12], [-2.85, 4.83, 46.24], [-0.4, 3.6, 46.39], [-1.01, 5.45, 44.64], [-2.24, 2.98, 44.64], [-2.85, 4.83, 42.9], [-0.4, 3.6, 42.88], [-1.01, 5.45, 41.16], [-2.24, 2.99, 41.16], [-2.86, 4.83, 39.41], [-0.4, 3.61, 39.41], [-1.02, 5.44, 37.67], [-2.24, 2.99, 37.67], [-2.84, 4.85, 35.93], [-0.4, 3.62, 35.91], [-1.14, 5.37, 34.12], [-2.25, 2.95, 34.25], [-0.39, 9.74, 46.24], [2.06, 8.52, 46.39], [1.45, 10.36, 44.64], [0.22, 7.9, 44.64], [-0.4, 9.74, 42.9], [2.06, 8.52, 42.88], [1.44, 10.36, 41.16], [0.21, 7.9, 41.16], [-0.4, 9.75, 39.41], [2.06, 8.52, 39.41], [1.45, 10.37, 37.68], [0.2, 7.9, 37.67], [-0.39, 9.75, 35.91], [2.05, 8.51, 35.96], [1.56, 10.38, 34.28], [0.19, 8.03, 34.2]], "relaxed_positions_A": [[-1.48, 10.79, 7.37], [-4.65, 7.63, 7.37], [-3.07, 6.14, 8.59], [0.01, 3.07, 8.59], [-2.07, 10.2, 10.0], [-1.0, 7.14, 9.94], [-4.05, 8.22, 9.99], [1.0, 5.14, 9.93], [-3.07, 9.21, 11.38], [-6.14, 6.14, 11.35], [2.08, 2.09, 12.76], [0.99, 5.16, 12.76], [-2.08, 10.19, 12.76], [-0.99, 7.12, 12.76], [-3.07, 6.14, 14.09], [0.0, 3.07, 14.09], [-1.53, 7.71, 15.62], [-4.6, 7.64, 15.62], [1.53, 4.57, 15.62], [4.6, 4.64, 15.62], [-3.07, 9.21, 17.15], [0.0, 0.0, 17.15], [-2.08, 7.12, 18.48], [-0.99, 10.19, 18.48], [2.08, 5.16, 18.48], [0.99, 2.09, 18.48], [-3.07, 6.14, 19.88], [0.0, 3.07, 19.88], [2.08, 5.16, 21.29], [0.99, 2.09, 21.29], [-2.08, 7.12, 21.29], [-0.99, 10.19, 21.29], [-3.07, 9.21, 22.62], [0.0, 0.0, 22.62], [4.6, 4.64, 24.14], [1.53, 4.57, 24.14], [-4.6, 7.64, 24.14], [-1.53, 7.71, 24.14], [-3.07, 6.14, 25.67], [0.0, 3.07, 25.67], [-2.04, 10.23, 27.05], [-1.0, 7.14, 27.04], [2.11, 2.12, 26.97], [0.99, 5.15, 27.03], [-3.06, 9.21, 28.42], [-6.12, 6.16, 28.45], [2.05, 2.09, 29.82], [1.06, 5.13, 29.86], [-2.11, 10.13, 29.92], [-0.98, 7.23, 29.87], [3.12, 6.16, 31.01], [0.04, 3.12, 31.09], [-4.8, 7.44, 32.54], [5.21, 5.25, 32.17], [-1.48, 4.65, 7.37], [1.49, 7.63, 7.37], [3.07, 6.14, 8.59], [0.01, 9.21, 8.59], [-2.07, 4.06, 10.0], [5.14, 7.14, 9.94], [2.09, 8.22, 9.99], [-5.14, 5.14, 9.93], [-3.07, 3.07, 11.38], [0.0, 6.14, 11.35], [2.08, 8.23, 12.76], [-5.15, 5.16, 12.76], [-2.08, 4.05, 12.76], [5.15, 7.12, 12.76], [3.07, 6.14, 14.09], [0.0, 9.21, 14.09], [-1.53, 1.57, 15.62], [1.53, 7.64, 15.62], [1.53, 10.71, 15.62], [-1.53, 4.64, 15.62], [3.07, 9.21, 17.15], [0.0, 6.14, 17.15], [4.06, 7.12, 18.48], [-0.99, 4.05, 18.48], [-4.06, 5.16, 18.48], [0.99, 8.23, 18.48], [3.07, 6.14, 19.88], [0.0, 9.21, 19.88], [-4.06, 5.16, 21.29], [0.99, 8.23, 21.29], [4.06, 7.12, 21.29], [-0.99, 4.05, 21.29], [3.07, 9.21, 22.62], [0.0, 6.14, 22.62], [-1.53, 4.64, 24.14], [1.53, 10.71, 24.14], [1.53, 7.64, 24.14], [-1.53, 1.57, 24.14], [3.07, 6.14, 25.67], [0.0, 9.21, 25.67], [-2.06, 4.08, 27.04], [-0.99, 1.0, 27.04], [2.1, 8.25, 26.98], [0.99, 11.29, 27.03], [3.07, 9.21, 28.42], [0.01, 6.16, 28.45], [2.07, 8.23, 29.84], [-5.08, 5.12, 29.86], [-2.11, 4.01, 29.91], [-0.98, 1.09, 29.87], [-3.04, 6.18, 31.01], [0.05, 9.25, 31.1], [1.35, 7.4, 32.57], [-0.94, 5.26, 32.17], [2.06, 2.37, 46.23], [-1.63, 7.28, 46.39], [-2.23, 9.13, 44.64], [-3.47, 6.66, 44.64], [2.06, 2.37, 42.89], [-1.62, 7.28, 42.88], [-2.24, 9.13, 41.15], [-3.47, 6.67, 41.15], [2.06, 2.37, 39.4], [-1.63, 7.28, 39.4], [-2.23, 9.12, 37.66], [-3.47, 6.67, 37.67], [2.05, 2.36, 35.98], [-1.6, 7.25, 35.89], [-2.27, 9.1, 34.27], [-3.49, 6.68, 34.27], [0.84, 6.05, 46.23], [3.29, 4.82, 46.39], [2.68, 6.67, 44.64], [1.45, 4.21, 44.64], [0.83, 6.05, 42.89], [3.29, 4.83, 42.88], [2.67, 6.67, 41.15], [1.44, 4.21, 41.15], [0.83, 6.05, 39.4], [3.29, 4.83, 39.4], [2.68, 6.67, 37.68], [1.45, 4.22, 37.68], [0.8, 6.05, 35.93], [3.33, 4.86, 35.93], [2.63, 6.66, 34.25], [1.51, 4.19, 34.31], [4.52, 7.28, 46.23], [-5.31, 6.05, 46.39], [0.22, 1.76, 44.64], [5.13, 5.43, 44.64], [4.52, 7.28, 42.89], [-5.31, 6.05, 42.88], [0.22, 1.76, 41.15], [5.13, 5.44, 41.15], [4.51, 7.28, 39.4], [-5.31, 6.05, 39.4], [0.2, 1.76, 37.68], [5.13, 5.44, 37.69], [4.52, 7.27, 35.86], [-5.36, 6.07, 35.92], [0.19, 1.81, 34.21], [5.14, 5.36, 34.13], [-2.85, 4.82, 46.23], [-0.4, 3.6, 46.39], [-1.01, 5.44, 44.64], [-2.24, 2.98, 44.64], [-2.85, 4.82, 42.89], [-0.4, 3.6, 42.88], [-1.01, 5.44, 41.15], [-2.24, 2.98, 41.15], [-2.85, 4.83, 39.4], [-0.4, 3.6, 39.4], [-1.01, 5.44, 37.68], [-2.23, 2.98, 37.68], [-2.84, 4.84, 35.95], [-0.39, 3.61, 35.91], [-1.14, 5.37, 34.13], [-2.26, 2.95, 34.26], [-0.39, 9.74, 46.23], [2.06, 8.51, 46.39], [1.45, 10.35, 44.64], [0.22, 7.89, 44.64], [-0.4, 9.74, 42.89], [2.06, 8.51, 42.88], [1.44, 10.35, 41.15], [0.22, 7.9, 41.15], [-0.4, 9.74, 39.4], [2.06, 8.51, 39.4], [1.45, 10.36, 37.68], [0.2, 7.89, 37.68], [-0.38, 9.74, 35.91], [2.04, 8.49, 35.96], [1.56, 10.38, 34.31], [0.18, 8.0, 34.21]], "largest_force_eV_per_A": 0.052}, "notes_on_the_results": {"warnings": ["The slab of Ba₂PdF₆ carries a field, by which its levels are put 0.15 eV lower at the interface than in its middle. The values are less sure for that.", "Ba₂PdF₆'s bare levels, and so the dipole, are those of its partly filled plane, and may be far from a real surface's. So may the line-up, where the crystals hardly bond.", "Alone, the slab of Ba₂PdF₆ has rearranged, moving an atom of F by 2.0 Å. Its bare levels are that slab's, and the work is measured against it.", "The method joins the film to the table's slab again only where under 0.5 J/m² of work is left, so this joined cell is the search's own, and may not be the lowest. A lower one would have a higher work, and could have another line-up and dipole.", "The comparison with measurements had each search's own bare slabs and joined cell, so it doesn't test a work that is found this way."], "why_null": "Values of bare_ionisation_energy_eV, bare_electron_affinity_eV and interface_dipole_eV that aren't known to be sound are left out."}, "run_times": ["structure search with the learned potential PET-MAD and D3 (188 atoms): 512 s on 16 vCPUs (AMD EPYC).", "r²SCAN+rVV10 potentials and edges of a bulk crystal in our DFT code (18 atoms): 8 s on 16 vCPUs (AMD EPYC).", "HSE06 band edges of a bulk crystal in our DFT code (18 atoms): 13 s on 16 vCPUs (AMD EPYC).", "r²SCAN+rVV10 relaxation of a slab in our DFT code, 5 runs (80 to 188 atoms): 40 to 1,016 s each on 16 vCPUs (AMD EPYC, Intel Xeon).", "r²SCAN+rVV10 single point of a slab in our DFT code, 2 runs (188 atoms): 495 to 661 s each on 60 vCPUs (AMD EPYC).", "r²SCAN+rVV10 single point of a slab in our DFT code, 3 runs (80 to 108 atoms): 55 to 114 s each on 16 vCPUs (AMD EPYC, Intel Xeon).", "r²SCAN+rVV10 single point of the table's slab in our DFT code (108 atoms): 107 s on 16 vCPUs (AMD EPYC).", "HSE06 band edges of Ba₂PdF₆, at listed points and over the zone, in our DFT code (18 atoms): 20 s on 16 vCPUs (AMD EPYC)."]}